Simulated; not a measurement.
{"material": "Pm-3n V₃Sb(110) on P4mm BaTiO₃(110)", "family": "metals on semiconductors and insulators", "design": {"substrate": "BaTiO3", "film": "V3Sb", "fit": 1}, "method": "One abrupt interface between two stoichiometric slabs in vacuum, at 0 K, with the film strained to the substrate. Indices are on the axes of each space group's standard setting. Each crystal was relaxed beforehand in r²SCAN+rVV10 in VASP. The learned potential PET-MAD ranked its faces and endings, and with D3 chose the arrangement, and but for magnetic metals and some other magnets set the film's thinning and inner displacements and each slab's far face, which DFT holds as they are. r²SCAN+rVV10 in our DFT code (PAW, 480 eV, dipole correction) relaxed up to 6 Å on each side of the interface, and the same atoms of each slab alone, for up to three pairs of endings. The values are those of the pair with the highest work of separation less the cost of its two cuts, which is the potential's. That pair's bare substrate is then looked up in a table, made once beforehand, of the slabs that this library's calculations relaxed for the same cut of that face. The lowest in the same cell and on the same k-mesh is taken, unless one on another mesh, or in a smaller cell that tiles this one, is clearly lower. Any with more paired anions is passed over. The table's slab is run as it stands, in this cell and on this k-mesh, and here it's 0.07 J/m² lower than the search's own. So the work of separation, the substrate's bare levels and the dipole are that slab's. The bare film is the search's own, and may not be its lowest. The field that carries the joined cell's band edges to the interface is still fitted with the search's own slab. Band edges are those of the unstrained bulk crystals in HSE06, plus any spin–orbit shift, lined up by the atoms' potentials in each slab's middle, and followed to the interface along any field there. The spin–orbit shifts of BaTiO₃ are from r²SCAN in VASP.", "check_against_measurements": {"summary": "The barriers were compared with published measurements on 249 pairs, whatever face was measured and with a pair's two barriers related by its measured gap, and were 0.45 eV off for electrons and 0.53 for holes (root mean square), with the largest misses on wide gaps. Their differences between two substrates under one metal beat predicting none, though for electrons only narrowly without the gaps of over 5 eV, but those between two metals on one substrate didn't: they were 0.44 eV off against 0.38, though 70% of those measured at 0.2 eV or more had the right sign. The works were compared with those of 62 pairs, mostly from liquid drops on ceramics or glass and then raised by 28% (the median by which the solid metals' calculated surface energies exceed their liquids' measured surface tensions), and were 0.76 J/m² too high on average, most of all on nitrides, SiC and diamond, and their differences were worse than predicting none (1.04 against 0.54 J/m²). The dipole is unchecked. Where two metals' barriers were calculated to differ by 0.65 eV or more, the measured difference was typically a third of that, so a ranking of metals is the calculation's, and may not hold in real contacts. The 25 electron barriers that were calculated at 0.6 eV or less, with 1.5 eV or more for holes, were 0.5 eV too low on average. About a fifth of the library was added after this comparison: most of its magnets, ordered alloys and semimetals, every crystal of over 24 atoms, and those with Pr, Nd or a noble gas. Eleven electron barriers with those metals, seven of them Cr's, were then 0.77 eV off, or 0.43 without Cr on BN, which was 2.2 eV too low. Three more were stopped unfinished.", "properties": {"electron barrier": {"bar": "missed, with an error in a change of substrate of 0.63 eV, against a bar of 0.40 and 1.31 for predicting no change", "least_change_taken_as_resolved": "0.65 eV"}, "hole barrier": {"bar": "missed, with an error in a change of substrate of 0.80 eV, against a bar of 0.40 and 1.71 for predicting no change", "least_change_taken_as_resolved": "0.8 eV"}}, "failed": {"a barrier's change between two metals on one substrate": "an error of 0.44 eV, against a bar of 0.40 and 0.38 for predicting no change", "work of separation": "an error in a change of 1.04 J/m², against a bar of 0.45 and 0.54 for predicting no change"}}, "known_limit": "Against measurements of liquid metals on crystals with a gap, this method's works of separation did worse than predicting no change. They are those of ideal, clean faces, and can be many times the measured ones, above all on diamond, SiC and nitrides.", "warnings": ["Nothing tests how far the two crystals would react in time, or whether this interface could be grown. Other faces, endings or oxygen contents can give very different values."], "caution": "Some of these results are doubtful; see the notes after them.", "substrate": {"formula": "BaTiO3", "space_group": "P4mm", "lattice_lengths_A": [3.976, 3.976, 4.038], "face": "(110)", "cells_in_the_ending": 1, "outer_planes_before_relaxing": "O, BaTiO at 1.4 Å, O₂ at 2.8 Å (the cut goes through a plane of O₂, and leaves it partly filled, with O)", "on_the_relaxed_bare_face": "each element's outermost atom lies at a depth of 0.0 Å for O, 1.0 Å for Ba and 1.0 Å for Ti", "hse06_gap_eV": 3.28, "r2scan_rvv10_gap_without_spin_orbit_coupling_eV": 2.21, "spin_orbit_coupling_included": true, "bare_ionisation_energy_eV": 7.2, "bare_electron_affinity_eV": 3.91}, "film": {"formula": "V3Sb", "space_group": "Pm-3n", "lattice_lengths_A": [4.899, 4.899, 4.899], "face": "(110)", "cells_in_the_ending": 1, "outer_planes_before_relaxing": "V₂, V₂ at 0.9 Å, V₂ at 1.7 Å, Sb₂ at 2.6 Å", "on_the_relaxed_bare_face": "each element's outermost atom lies at a depth of 0.0 Å for V and 2.5 Å for Sb", "note": "The lattice lengths are the unstrained crystal's, and the bare levels the strained film's.", "bare_work_function_eV": 3.87}, "fit": "2 cells of V₃Sb(110) on 3 of BaTiO₃(110), with [1-10] along [1-11], in 68.1 Å² and 169 atoms; the film is strained by +1.0% and −0.6% in the plane and +0.1% along its normal", "values": {"electron_barrier_eV": 0.04, "hole_barrier_eV": 3.24, "work_of_separation_J_per_m2": 2.59, "shortest_distance_across_A": 1.85, "interface_dipole_eV": -0.08}, "standard_errors": {"electron_barrier_eV": 0.2, "hole_barrier_eV": 0.2, "interface_dipole_eV": 0.2}, "definitions": {"electron_barrier_eV": "The substrate's conduction edge less the Fermi level.", "hole_barrier_eV": "The Fermi level less the substrate's valence edge.", "work_of_separation_J_per_m2": "The energy to part the interface into two relaxed slabs, with the film still strained.", "shortest_distance_across_A": "The shortest distance between an atom of the substrate and one of the film.", "interface_dipole_eV": "How far joining raises the film's levels against the substrate's, from where a common vacuum level puts them.", "standard_errors": "Rough allowances for tied endings, a field in a slab, charge in r²SCAN's bands or a semimetal's gap on the k-mesh. They aren't statistical, and leave out the method's own error."}, "search": ["the learned potential PET-MAD, with D3's dispersion, relaxed 32 placings of 3 pairs of endings, and has a work of separation of 2.85 J/m² for this one, against its own bare slabs", "BaTiO₃ ends, before relaxing and in one cell of its face, in O, BaTiO at 1.4 Å, O₂ at 2.8 Å (the cut goes through a plane of O₂, and leaves it partly filled, with O)", "V₃Sb ends, before relaxing and in one cell of its face, in V₂, V₂ at 0.9 Å, V₂ at 1.7 Å, Sb₂ at 2.6 Å"], "other_endings": ["with V₃Sb ending in Sb, V₂ at 0.9 Å, V₂ at 1.7 Å, V₂ at 2.6 Å (the cut goes through a plane of Sb₂, and leaves it partly filled, with Sb), the search's own cells rank 1.05 J/m² behind in the same DFT, and that pair was taken no further"], "bonding": "shortest distance across 1.85 Å (V–O, the film's atom first); contacts within 1.17 times their covalent radii and 0.7 Å of both atoms' shortest: V–O 14.7 per nm² at 1.85–2.16 Å, V–Ti 1.5 per nm² at 2.60 Å, V–Ba 1.5 per nm² at 3.60 Å", "structure": {"cell_A": [[4.038, 5.623, 0.0], [-8.076, 5.623, 0.0], [0.0, 0.0, 48.0]], "symbols": "O Ba Ti O O O Ba Ti O O O Ba Ti O O O Ba Ti O O O Ba Ti O O O Ba Ti O O O Ba Ti O O O Ba Ti O O O Ba Ti O O O Ba Ti O O O Ba Ti O O O Ba Ti O O O Ba Ti O O O Ba Ti O O O Ba Ti O O O Ba Ti O O O Ba Ti O O O Ba Ti O O O Ba Ti O O O Ba Ti O O O Ba Ti O O Sb Sb V V V V V V Sb Sb V V V V V V Sb Sb V V V V V V Sb Sb V V V V V V Sb Sb V V V V V V Sb Sb V V V V V V Sb Sb V V V V V V Sb Sb V V V V V V", "substrate_atoms": 105, "positions_from_the_learned_potential_A": [[-2.06, 7.02, 7.33], [-4.04, 5.62, 8.35], [-1.98, 8.22, 8.59], [-4.11, 2.93, 8.51], [-6.12, 4.35, 9.83], [-2.05, 7.08, 10.0], [-4.02, 8.41, 11.35], [-1.93, 5.54, 11.3], [-0.09, 5.61, 11.3], [-2.06, 7.03, 12.73], [-2.06, 9.84, 12.73], [-4.03, 5.62, 14.14], [-1.95, 8.43, 14.14], [-0.08, 8.43, 14.14], [-2.06, 9.84, 15.54], [-2.06, 7.03, 15.54], [-4.03, 8.43, 16.95], [-1.95, 5.62, 16.95], [-0.08, 5.62, 16.95], [-2.06, 7.03, 18.35], [-2.06, 9.84, 18.35], [-4.03, 5.62, 19.76], [-1.95, 8.43, 19.76], [-0.08, 8.43, 19.76], [-2.06, 9.83, 21.23], [-2.05, 7.02, 21.19], [-4.03, 8.44, 22.55], [-1.98, 5.65, 22.56], [-0.06, 5.62, 22.64], [-2.08, 7.07, 23.96], [-2.11, 9.85, 24.13], [-4.12, 5.74, 25.4], [-1.73, 8.42, 25.31], [-3.97, 2.85, 25.39], [-2.06, 6.97, 26.59], [-6.1, 7.02, 7.33], [-4.04, 11.24, 8.35], [-6.02, 8.22, 8.59], [-4.11, 8.55, 8.51], [1.96, 4.35, 9.83], [-6.09, 7.08, 10.0], [0.02, 2.79, 11.35], [-5.97, 5.54, 11.3], [-4.13, 5.61, 11.3], [-6.1, 7.03, 12.73], [1.97, 4.22, 12.73], [-8.06, 5.62, 14.14], [-5.99, 8.43, 14.14], [-4.12, 8.43, 14.14], [1.97, 4.22, 15.54], [-6.1, 7.03, 15.54], [0.01, 2.81, 16.95], [-5.99, 5.62, 16.95], [-4.12, 5.62, 16.95], [-6.1, 7.03, 18.35], [1.97, 4.22, 18.35], [-8.06, 5.62, 19.76], [-5.99, 8.43, 19.76], [-4.12, 8.43, 19.76], [1.99, 4.21, 21.23], [-6.09, 7.03, 21.23], [-0.01, 2.81, 22.53], [-6.03, 5.64, 22.56], [-4.12, 5.61, 22.62], [-6.07, 6.99, 24.07], [2.05, 4.21, 24.09], [-4.07, 11.15, 25.45], [1.8, 2.82, 25.31], [-4.42, 8.43, 26.17], [-6.68, 6.99, 27.1], [1.97, 7.02, 7.33], [-0.0, 5.62, 8.35], [-1.98, 2.59, 8.59], [-0.07, 2.93, 8.51], [-2.08, 4.35, 9.83], [-2.05, 1.46, 10.0], [0.02, 8.41, 11.35], [2.1, 5.54, 11.3], [3.95, 5.61, 11.3], [1.97, 7.03, 12.73], [-2.06, 4.22, 12.73], [0.01, 5.62, 14.14], [-1.95, 2.81, 14.14], [-0.08, 2.81, 14.14], [-2.06, 4.22, 15.54], [1.97, 7.03, 15.54], [-4.03, 2.81, 16.95], [2.09, 5.62, 16.95], [3.95, 5.62, 16.95], [1.97, 7.03, 18.35], [-2.06, 4.22, 18.35], [0.01, 5.62, 19.76], [-1.95, 2.81, 19.76], [-0.08, 2.81, 19.76], [-2.05, 4.21, 21.23], [1.99, 7.02, 21.23], [-4.02, 2.83, 22.53], [2.07, 5.63, 22.54], [3.97, 5.62, 22.62], [2.0, 7.02, 24.1], [-2.06, 4.28, 24.13], [-0.01, 5.65, 25.34], [-1.97, 2.81, 25.33], [-0.06, 2.93, 25.29], [-1.73, 1.71, 27.07], [-0.17, 3.64, 40.67], [-0.18, 7.83, 40.67], [-2.67, 4.36, 39.77], [-1.72, 1.48, 39.77], [-0.18, 5.73, 38.87], [-2.19, 7.14, 38.89], [-3.69, 2.96, 38.1], [-0.7, 2.88, 38.1], [1.84, 6.44, 37.19], [-2.2, 5.03, 37.19], [-0.68, 7.13, 36.35], [0.33, 4.34, 36.35], [-2.19, 2.92, 35.47], [-4.21, 4.33, 35.49], [-1.7, 5.74, 34.62], [1.35, 5.73, 34.62], [-0.17, 3.62, 33.75], [-0.17, 7.84, 33.75], [-2.7, 4.31, 32.95], [-1.68, 1.53, 32.92], [-0.17, 5.74, 32.05], [-2.19, 7.15, 32.06], [-3.77, 2.91, 31.16], [-0.63, 2.92, 31.16], [1.85, 6.47, 30.38], [-2.19, 4.98, 30.43], [-0.69, 7.05, 29.44], [0.29, 4.37, 29.32], [-2.19, 2.94, 28.56], [-4.18, 4.24, 28.71], [-2.03, 5.74, 27.96], [1.79, 5.59, 27.92], [-4.21, 6.45, 40.67], [-4.21, 10.64, 40.67], [-6.71, 7.17, 39.77], [-5.75, 4.29, 39.77], [-4.21, 8.54, 38.87], [1.85, 4.33, 38.89], [-7.73, 5.78, 38.1], [-4.74, 5.69, 38.1], [-2.19, 9.25, 37.19], [-6.23, 7.84, 37.19], [-4.72, 9.94, 36.35], [-3.71, 7.15, 36.35], [-6.23, 5.73, 35.47], [-0.17, 1.52, 35.49], [-5.73, 8.55, 34.62], [-2.69, 8.54, 34.62], [-4.21, 6.44, 33.75], [-4.21, 10.65, 33.75], [-6.73, 7.14, 32.9], [-5.74, 4.32, 32.88], [-4.2, 8.55, 32.04], [1.85, 4.33, 32.06], [-7.72, 5.76, 31.16], [-4.75, 5.7, 31.16], [-2.24, 9.21, 30.27], [-6.2, 7.88, 30.33], [-4.71, 10.04, 29.35], [-3.7, 7.06, 29.38], [-6.23, 5.74, 28.58], [-0.11, 1.61, 28.52], [-5.61, 8.52, 27.78], [-2.95, 8.45, 27.67]], "relaxed_positions_A": [[-2.06, 7.02, 7.33], [-4.04, 5.62, 8.35], [-1.98, 8.22, 8.59], [-4.11, 2.93, 8.51], [-6.12, 4.35, 9.83], [-2.05, 7.08, 10.0], [-4.02, 8.41, 11.35], [-1.93, 5.54, 11.3], [-0.09, 5.61, 11.3], [-2.06, 7.03, 12.73], [-2.06, 9.84, 12.73], [-4.03, 5.62, 14.14], [-1.95, 8.43, 14.14], [-0.08, 8.43, 14.14], [-2.06, 9.84, 15.54], [-2.06, 7.03, 15.54], [-4.03, 8.43, 16.95], [-1.95, 5.62, 16.95], [-0.08, 5.62, 16.95], [-2.06, 7.03, 18.35], [-2.06, 9.84, 18.35], [-4.03, 5.62, 19.76], [-1.95, 8.43, 19.76], [-0.08, 8.43, 19.76], [-2.05, 9.82, 21.23], [-2.05, 7.01, 21.19], [-4.05, 8.43, 22.54], [-2.05, 5.63, 22.54], [-0.01, 5.62, 22.64], [-2.1, 7.06, 23.96], [-2.11, 9.84, 24.14], [-4.11, 5.69, 25.4], [-1.74, 8.38, 25.25], [-3.99, 2.8, 25.36], [-2.13, 7.03, 26.59], [-6.1, 7.02, 7.33], [-4.04, 11.24, 8.35], [-6.02, 8.22, 8.59], [-4.11, 8.55, 8.51], [1.96, 4.35, 9.83], [-6.09, 7.08, 10.0], [0.02, 2.79, 11.35], [-5.97, 5.54, 11.3], [-4.13, 5.61, 11.3], [-6.1, 7.03, 12.73], [1.97, 4.22, 12.73], [-8.06, 5.62, 14.14], [-5.99, 8.43, 14.14], [-4.12, 8.43, 14.14], [1.97, 4.22, 15.54], [-6.1, 7.03, 15.54], [0.01, 2.81, 16.95], [-5.99, 5.62, 16.95], [-4.12, 5.62, 16.95], [-6.1, 7.03, 18.35], [1.97, 4.22, 18.35], [-8.06, 5.62, 19.76], [-5.99, 8.43, 19.76], [-4.12, 8.43, 19.76], [2.0, 4.21, 21.23], [-6.08, 7.03, 21.22], [-0.02, 2.81, 22.53], [-6.09, 5.63, 22.54], [-4.08, 5.6, 22.62], [-6.04, 6.99, 24.11], [2.06, 4.2, 24.1], [-4.06, 11.16, 25.46], [1.83, 2.81, 25.31], [-4.45, 8.45, 26.21], [-6.72, 7.05, 27.16], [1.97, 7.02, 7.33], [-0.0, 5.62, 8.35], [-1.98, 2.59, 8.59], [-0.07, 2.93, 8.51], [-2.08, 4.35, 9.83], [-2.05, 1.46, 10.0], [0.02, 8.41, 11.35], [2.1, 5.54, 11.3], [3.95, 5.61, 11.3], [1.97, 7.03, 12.73], [-2.06, 4.22, 12.73], [0.01, 5.62, 14.14], [-1.95, 2.81, 14.14], [-0.08, 2.81, 14.14], [-2.06, 4.22, 15.54], [1.97, 7.03, 15.54], [-4.03, 2.81, 16.95], [2.09, 5.62, 16.95], [3.95, 5.62, 16.95], [1.97, 7.03, 18.35], [-2.06, 4.22, 18.35], [0.01, 5.62, 19.76], [-1.95, 2.81, 19.76], [-0.08, 2.81, 19.76], [-2.04, 4.2, 21.23], [2.0, 7.02, 21.23], [-4.02, 2.81, 22.51], [2.01, 5.62, 22.54], [4.02, 5.63, 22.62], [2.01, 6.99, 24.12], [-2.05, 4.27, 24.14], [-0.02, 5.6, 25.35], [-1.96, 2.79, 25.33], [-0.06, 2.91, 25.3], [-1.69, 1.71, 27.09], [-0.15, 3.68, 40.78], [-0.15, 7.87, 40.78], [-2.65, 4.4, 39.88], [-1.69, 1.52, 39.88], [-0.15, 5.77, 38.98], [-2.17, 7.18, 39.0], [-3.66, 3.0, 38.21], [-0.68, 2.92, 38.21], [1.87, 6.48, 37.3], [-2.17, 5.07, 37.3], [-0.65, 7.17, 36.46], [0.35, 4.38, 36.46], [-2.17, 2.96, 35.58], [-4.19, 4.37, 35.6], [-1.67, 5.77, 34.73], [1.37, 5.77, 34.73], [-0.15, 3.66, 33.86], [-0.15, 7.88, 33.86], [-2.68, 4.34, 33.01], [-1.66, 1.58, 33.0], [-0.14, 5.77, 32.13], [-2.16, 7.19, 32.14], [-3.75, 2.95, 31.26], [-0.59, 2.97, 31.27], [1.91, 6.53, 30.47], [-2.18, 5.01, 30.48], [-0.61, 7.07, 29.51], [0.34, 4.41, 29.46], [-2.23, 2.95, 28.58], [-4.16, 4.3, 28.72], [-2.08, 5.86, 28.02], [1.73, 5.68, 28.01], [-4.19, 6.49, 40.78], [-4.19, 10.68, 40.78], [-6.69, 7.21, 39.88], [-5.73, 4.33, 39.88], [-4.19, 8.58, 38.98], [1.87, 4.37, 39.0], [-7.7, 5.82, 38.21], [-4.72, 5.73, 38.21], [-2.17, 9.29, 37.3], [-6.21, 7.88, 37.3], [-4.69, 9.98, 36.46], [-3.69, 7.19, 36.46], [-6.21, 5.77, 35.58], [-0.15, 1.56, 35.6], [-5.71, 8.59, 34.73], [-2.67, 8.58, 34.73], [-4.19, 6.48, 33.86], [-4.19, 10.69, 33.86], [-6.72, 7.17, 32.96], [-5.71, 4.37, 32.93], [-4.17, 8.59, 32.13], [1.86, 4.37, 32.15], [-7.69, 5.78, 31.27], [-4.72, 5.73, 31.27], [-2.21, 9.24, 30.32], [-6.18, 7.91, 30.41], [-4.7, 10.07, 29.41], [-3.69, 7.11, 29.44], [-6.19, 5.82, 28.64], [-0.11, 1.65, 28.57], [-5.64, 8.58, 27.84], [-2.97, 8.48, 27.73]], "largest_force_eV_per_A": 0.033}, "notes_on_the_results": {"warnings": ["BaTiO₃'s bare levels, and so the dipole, are those of its partly filled plane, and may be far from a real surface's. So may the line-up, where the crystals hardly bond.", "The Fermi level has reached r²SCAN's own conduction band, whose carriers hold it back, so the barriers are less sure. The edges are read just behind the relaxed atoms.", "Alone, the slab of BaTiO₃ has rearranged, moving an atom of O by 2.6 Å. Its bare levels are that slab's, and the work is measured against it.", "The method joins the film to the table's slab again only where under 0.5 J/m² of work is left, so this joined cell is the search's own, and may not be the lowest. A lower one would have a higher work, and could have another line-up and dipole.", "The comparison with measurements had each search's own bare slabs and joined cell, so it doesn't test a work that is found this way."]}, "run_times": ["structure search with the learned potential PET-MAD and D3 (169 atoms): 316 s on 16 vCPUs (Intel Xeon).", "r²SCAN+rVV10 potentials and edges of a bulk crystal in our DFT code (5 atoms): 7 s on 16 vCPUs (Intel Xeon).", "HSE06 band edges of a bulk crystal in our DFT code (5 atoms): 14 s on 16 vCPUs (Intel Xeon).", "r²SCAN+rVV10 relaxation of a slab in our DFT code, 5 runs (64 to 169 atoms): 101 to 414 s each on 16 vCPUs (AMD EPYC).", "r²SCAN+rVV10 single point of a slab in our DFT code, 2 runs (169 atoms): 286 to 476 s each on 60 vCPUs (AMD EPYC).", "r²SCAN+rVV10 single point of a slab in our DFT code, 3 runs (64 to 105 atoms): 92 to 282 s each on 16 vCPUs (AMD EPYC, Intel Xeon).", "r²SCAN+rVV10 single point of the table's slab in our DFT code (105 atoms): 146 s on 16 vCPUs (AMD EPYC).", "HSE06 band edges of BaTiO₃, at listed points and over the zone, in our DFT code (5 atoms): 11 s on 16 vCPUs (AMD EPYC)."]}